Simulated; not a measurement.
{"property": "nucleation of a metal on a surface: a small cluster, flat against heaped", "metal": "Mo", "atoms": 5, "substrate": "monolayer 1T-SnS₂", "series": ["Mo clusters on monolayer 1T-SnS₂, by the number of atoms", "Clusters of 5 atoms on monolayer 1T-SnS₂, by the metal", "Clusters of 5 Mo atoms, by the substrate"], "slab": "It's one free-standing layer. Its cell has 48 atoms.", "method": "Plane-wave PAW DFT, with a dipole correction, a 2×2 k-mesh and 0.03 eV of Gaussian smearing, from which the energies are extrapolated to none. r²SCAN+rVV10 (cutoff 450 eV) chose the structures. PBEsol (420 eV) and rev-vdW-DF2 (420 eV) relaxed those again wherever they give a value, with no wider search. Each of these has its own lattice constant. In the DFT code each final energy had a search for lower electronic states with collinear spins, which doesn't try every magnetic order. There is no spin–orbit, zero-point or thermal term, and no vibrations were calculated. The free atom is in each method's lowest state, which needn't be the real atom's.", "search": "The learned potentials PET-MAD-S v1.6.0 and PET-OMat-S v1.0.0 (with D3) and a third one relaxed 630 random, grown and altered starts, some of them as deep as the lone adatom, and any that split or came within 4.3 Å of its periodic image was dropped. r²SCAN+rVV10 at 450 eV on a 1×1 k-mesh shifted off Γ began to relax 26 of their low structures, and went on with 5, of which 4 had the full settings. A potential also chose some of the relaxations' steps, but every structure here ends on DFT's own forces (at most 0.06 eV/Å, or 0.08 in the other relaxed methods). The lone adatom was relaxed from a structure that another search had found.", "definitions": "A cluster is heaped if an atom sits on top of others, or stands over 1.2 Å above one and clearly further from the slab, so an upright one counts. Any other is called flat, and can be tilted, puckered or even three-dimensional. Either may be a saddle. One under which a bond of the slab has parted counts apart, as reacted. Reactions, alloying and defects weren't searched for. But for their difference, the energies are of the lower of flat and heaped, and a positive binding is a gain.", "known_errors": "This method missed our own marks against measurements. In r²SCAN+rVV10, dimers' binding on metals had a median error of 47% (0.09 eV; always guessing the measured median gives 34%), too strong in 6 of 14, with the right sign in 10 of 11 changes over 0.1 eV. Lone atoms' binding, nearly all on metals, had a median error of 26% (0.53 eV; always guessing the measured median gives 15%), too strong in 21 of 26, with the right sign in 48 of 62 changes over 0.1 eV. Whether the flat cluster of six is the lower gave the observed wetting in 50 of 59 pairs, and wrongly said 'wets' in 9 and 'does not wet' in 0, while guessing that metals alone are wetted gets 50. No nitride, silica or passivated face was among these. A search of twice the effort from another seed, on 25 random pairs of this sort, ended over 0.1 eV lower for 8 of 129 structures and as much higher for 1 (by at most 1.2 eV, or 11% of that one's binding against free atoms). It found 6 forms that the first hadn't, and missed 3. With a denser mesh (and a metal one layer thicker) or a wider sheet, the binding per atom of 12 clusters of four against free atoms moved by at most 0.09 eV (2%). Heaped less flat moved by at most 0.11 eV (10% of its mean size), but for one case whose new search missed the lowest heap, by 2.0 eV.", "doubts": ["Some of these results are doubtful; see the notes after them."], "note": "Its flat form's atoms differ in height by 1.1 Å, so that form isn't a level layer.", "structures_in_r²SCAN+rVV10": {"surface_cell_ang": [[14.62, 0.0], [7.31, 12.66]], "flat": {"shape": "three-dimensional", "raised_atoms": 0, "distances_between_neighbours_ang": [2.25, 2.25, 2.42, 2.53, 2.53, 2.92, 2.92], "each_atom's_nearest_in_the_slab_ang": ["S 2.34, S 2.51", "S 2.30, S 2.51, S 2.52", "S 2.34, S 2.51", "S 2.32, S 2.51", "S 2.32, S 2.51"], "heights_over_the_clean_slab's_highest_atom_but_H_ang": [1.53, 0.49, 1.53, 1.57, 1.57], "largest_move_of_a_slab_atom_but_H_ang": 0.91, "bader_charge_e": 2.94, "atoms'_Hirshfeld_moments_muB": [0.0, 0.0, 0.0, 0.0, 0.0], "moment_of_the_cell_muB": 0.0, "highest_filled_and_lowest_empty_level_on_the_mesh_from_the_vacuum_eV": [-4.51, -4.2], "binding_within_the_cluster_lifted_off_and_frozen_eV": 8.58, "binding_of_that_frozen_cluster_to_the_slab_eV": 9.46, "distance_to_its_periodic_image_ang": 10.1, "atoms_from_its_middle_ang": ["Mo -0.51 1.69 0.19", "Mo 1.00 -0.58 -0.85", "Mo -1.72 -0.40 0.19", "Mo -0.51 -2.29 0.24", "Mo 1.73 1.58 0.23"], "nearest_slab_atoms_ang": ["S -0.82 0.47 -1.78", "S -1.79 -3.17 -1.48", "S 1.85 3.13 -1.48", "S -3.83 0.03 -1.10", "S -1.93 3.30 -1.10", "S 3.37 0.23 -1.12", "S 1.48 -3.03 -1.12", "Sn 1.57 -0.90 -3.55"]}, "heaped": {"shape": "three-dimensional", "raised_atoms": 1, "distances_between_neighbours_ang": [2.21, 2.32, 2.39, 2.64, 2.66, 2.98, 3.01, 3.06], "each_atom's_nearest_in_the_slab_ang": ["S 2.31, S 2.40, S 2.46", "S 2.37, S 2.55", "S 2.93", "S 2.36, S 2.38", "S 2.30, S 2.37, S 2.38"], "heights_over_the_clean_slab's_highest_atom_but_H_ang": [0.55, 1.82, 2.32, 1.44, 0.48], "largest_move_of_a_slab_atom_but_H_ang": 0.79, "bader_charge_e": 2.75, "atoms'_Hirshfeld_moments_muB": [-0.1, -0.8, 0.1, -0.1, -0.2], "moment_of_the_cell_muB": -1.5, "work_function_eV": 4.22, "binding_within_the_cluster_lifted_off_and_frozen_eV": 9.29, "binding_of_that_frozen_cluster_to_the_slab_eV": 9.7, "distance_to_its_periodic_image_ang": 11.1, "atoms_from_its_middle_ang": ["Mo 1.37 -1.05 -0.77", "Mo -0.84 1.59 0.50", "Mo -0.23 -0.95 1.00", "Mo 1.33 1.44 0.12", "Mo -1.64 -1.04 -0.84"], "nearest_slab_atoms_ang": ["S -0.12 0.55 -1.51", "S -1.90 -3.37 -1.14", "S -3.78 -0.02 -1.07", "S 1.66 3.08 -1.58", "S 1.71 -3.40 -1.11", "S 3.53 0.07 -1.15", "S -1.82 3.09 -1.31", "Sn -1.80 -1.12 -3.57", "Sn 1.68 -1.15 -3.52"]}, "reacted": {"shape": "planar", "distances_between_neighbours_ang": [2.39, 2.54, 2.79, 2.93, 2.96, 3.36], "each_atom's_nearest_in_the_slab_ang": ["S 2.11, S 2.35, S 2.40", "S 2.24, S 2.31, S 2.32", "S 2.44, S 2.44, Sn 2.77", "S 2.31, S 2.33, S 2.39", "S 2.12, S 2.32, S 2.38"], "heights_over_the_clean_slab's_highest_atom_but_H_ang": [-0.03, 0.6, -0.7, 0.98, -0.13], "slab_bonds_parted": {"S–Sn": 15}, "largest_move_of_a_slab_atom_but_H_ang": 2.5, "bader_charge_e": 4.71, "atoms'_Hirshfeld_moments_muB": [-0.1, 0.3, -0.4, 0.5, 0.0], "moment_of_the_cell_muB": 0.0, "highest_filled_and_lowest_empty_level_on_the_mesh_from_the_vacuum_eV": [-5.6, -5.04], "distance_to_its_periodic_image_ang": 7.2, "atoms_from_its_middle_ang": ["Mo -2.46 -3.07 -0.17", "Mo 0.10 -1.71 0.45", "Mo -0.24 0.45 -0.84", "Mo 1.40 0.89 0.84", "Mo 1.20 3.44 -0.27"], "nearest_slab_atoms_ang": ["S -3.57 -3.80 1.46", "S 1.30 5.29 0.76", "S 0.98 -0.91 2.35", "S 3.13 2.20 0.06", "S -0.27 -3.93 -0.07", "S -2.01 -0.76 0.31", "S -0.52 2.21 0.83", "Sn -4.52 -1.92 -1.51", "Sn -2.68 -5.41 -1.59", "Sn -0.83 4.45 -1.84", "Sn -2.61 1.36 -1.97", "S -2.34 -2.82 -2.94", "Sn 2.65 4.25 -2.54", "Sn 0.92 1.35 -3.24", "Sn -0.38 -1.45 -2.98", "Sn 2.67 -1.90 -1.32"]}}, "lone_adatom": {"binding_against_the_free_atom_eV": {"r²SCAN+rVV10": 4.35, "PBEsol": 5.82, "rev-vdW-DF2": 5.65}, "in_r²SCAN+rVV10": {"each_atom's_nearest_in_the_slab_ang": ["S 2.26, S 2.26, S 2.26"], "heights_over_the_clean_slab's_highest_atom_but_H_ang": [-0.12], "largest_move_of_a_slab_atom_but_H_ang": 0.97, "bader_charge_e": 1.08, "atoms'_Hirshfeld_moments_muB": [0.0], "moment_of_the_cell_muB": 0.0, "highest_filled_and_lowest_empty_level_on_the_mesh_from_the_vacuum_eV": [-6.72, -5.35]}}, "free_atom's_unpaired_electrons": {"r²SCAN+rVV10": 6.0, "PBEsol": 6.0, "rev-vdW-DF2": 6.0, "HSE06+D3(BJ)": 6.0}, "bulk_metal_cohesive_energy_eV": {"r²SCAN+rVV10": 5.99, "PBEsol": 7.12, "rev-vdW-DF2": 6.76}, "clean_slab_in_r²SCAN+rVV10": {"band_edges_from_the_vacuum_on_a_3x3_mesh_through_Gamma_eV": [-7.12, -5.16]}, "other_runs": "Those of the lone adatom, the clean slab and the other references are in this pair's record of two atoms, and each smaller cluster's in its own.", "notes_on_the_results": {"doubts": ["With 2 Mo, a flat structure that was about 2.2 eV lower on the rough settings didn't keep that form as it was relaxed further. So the flat one that is left lies high, and the energies that would rest on it are left out.", "With 3 Mo, a flat structure that was about 2.7 eV lower on the rough settings didn't keep that form as it was relaxed further. So the flat one that is left lies high, and the energies that would rest on it are left out.", "With 3 Mo, a heaped structure that was about 2.2 eV lower on the rough settings didn't keep that form as it was relaxed further. So the heaped one that is left lies high, and the energies that would rest on it are left out.", "With 5 Mo, a heaped structure that was about 0.9 eV lower on the rough settings didn't keep that form as it was relaxed further. So the heaped one that is left lies high, and the energies that would rest on it are left out.", "With 5 Mo a learned potential gave a lower structure that came too near its periodic image, such as an endless chain, so a larger cell may hold a lower and longer shape.", "With 2, 3, 4 and 5 Mo a reacted structure lies lower in r²SCAN+rVV10, so the intact ones that the energies use are only metastable.", "The program questioned the state or energy of the flat cluster of 4 in HSE06+D3(BJ) (dispersion_reference_change)."]}, "run_times": ["relaxations with a learned potential, and not DFT, 5 runs (53 atoms): 1 to 52 s each on one shared H100.", "search for a cluster's structures on the learned potential PET-MAD-S v1.6.0 (53 atoms): 338 s on 8 vCPUs (Intel Xeon).", "search for a cluster's structures on the learned potential PET-OMat-S v1.0.0 (53 atoms): 629 s on 8 vCPUs (AMD EPYC).", "r²SCAN+rVV10 points of a first look at a cluster, in the DFT code, 12 runs (53 atoms): 269 to 745 s each on 8 vCPUs (AMD EPYC, AMD EPYC 9755, Intel Xeon).", "r²SCAN+rVV10 points of a first look at a cluster (first steps chosen on PET-OMat-S v1.0.0, corrected to them), in the DFT code, 5 runs (53 atoms): 212 to 510 s each on 8 vCPUs (AMD EPYC, Intel Xeon).", "r²SCAN+rVV10 points of a first look at a cluster (first steps chosen on PET-MAD-S v1.6.0, corrected to them), in the DFT code, 5 runs (53 atoms): 382 to 832 s each on 8 vCPUs (AMD EPYC, Intel Xeon).", "r²SCAN+rVV10 points that relax a cluster, in the DFT code (53 atoms): 513 s on 8 vCPUs (AMD EPYC 9755).", "r²SCAN+rVV10 points that relax a cluster (first steps chosen on PET-MAD-S v1.6.0, corrected to them), in the DFT code, 2 runs (53 atoms): 572 to 614 s each on 8 vCPUs (AMD EPYC, AMD EPYC 9755).", "r²SCAN+rVV10 points that relax a cluster (first steps chosen on PET-OMat-S v1.0.0, corrected to them), in the DFT code (53 atoms): 151 s on 8 vCPUs (AMD EPYC).", "r²SCAN+rVV10 points that relax a cluster, with the search for lower states, in the DFT code (53 atoms): 825 s on 16 vCPUs (AMD EPYC 9755).", "r²SCAN+rVV10 points that relax a cluster, with the search for lower states (first steps chosen on PET-MAD-S v1.6.0, corrected to them), in the DFT code (53 atoms): 428 s on 16 vCPUs (Intel Xeon).", "r²SCAN+rVV10 points that relax a cluster, with the search for lower states (first steps chosen on PET-OMat-S v1.0.0, corrected to them), in the DFT code (53 atoms): 529 s on 16 vCPUs (Intel Xeon).", "search for a cluster's structures at the lone adatom's depth, on the learned potential PET-MAD-S v1.6.0, 2 runs (53 atoms): 147 to 153 s each on 16 vCPUs (AMD EPYC).", "search for a cluster's structures at the lone adatom's depth, on the learned potential PET-OMat-S v1.0.0, 2 runs (53 atoms): 85 to 98 s each on 16 vCPUs (AMD EPYC, Intel Xeon).", "r²SCAN+rVV10 points of a first look at a cluster (first steps chosen on PET-MAD-S v1.6.0, corrected to them), in the DFT code, 2 runs (53 atoms): 22 to 29 s each on one H100.", "r²SCAN+rVV10 points of a first look at a cluster (first steps chosen on PET-OMat-S v1.0.0, corrected to them), in the DFT code, 2 runs (53 atoms): 24 to 35 s each on one H100.", "r²SCAN+rVV10 points that relax a cluster (first steps chosen on PET-MAD-S v1.6.0, corrected to them), in the DFT code (53 atoms): 36 s on one H100.", "r²SCAN+rVV10 points that relax a cluster, with the search for lower states (first steps chosen on PET-MAD-S v1.6.0, corrected to them), in the DFT code (53 atoms): 37 s on one H100.", "PBEsol points that relax a cluster, with the search for lower states, in the DFT code (53 atoms): 203 s on 16 vCPUs (AMD EPYC).", "rev-vdW-DF2 points that relax a cluster, with the search for lower states, in the DFT code (53 atoms): 335 s on 16 vCPUs (Intel Xeon).", "r²SCAN+rVV10 single points of a cluster lifted off its slab, with the search for lower states, in the DFT code, 2 runs (5 atoms): 550 to 820 s each on 8 vCPUs (AMD EPYC 9755).", "PBEsol points that relax a cluster, with the search for lower states (first steps chosen on PET-MAD-S v1.6.0, corrected to them), in the DFT code (53 atoms): 331 s on 16 vCPUs (AMD EPYC).", "rev-vdW-DF2 points that relax a cluster, with the search for lower states (first steps chosen on PET-MAD-S v1.6.0, corrected to them), in the DFT code (53 atoms): 351 s on 16 vCPUs (Intel Xeon)."]}